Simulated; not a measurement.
{"property": "segregation of a dopant, solute or vacancy to a planar fault", "host": "InP", "host_structure": "zinc-blende", "fault": "antiphase boundary on (1 1 0)", "guest": "Tl on a site of In, neutral", "series": ["Guests on sites of In at the antiphase boundary on (1 1 0) in zinc-blende InP"], "definition": "A segregation energy is that of the cell with the guest at a site, less that with it at the reference, 7.3 Å from the fault's middle. A negative one means that the fault binds the guest. The two elements change places across the boundary, so that as built like atoms bond, as many of each. As the clean fault relaxed, its two sides moved 0.7 Å sideways from the ideal structure's. The record is for this charge alone, which needn't be the stable one.", "method": "r²SCAN, with plane waves and PAW, in a fixed periodic cell of 192 sites, in which the faults lie 17 Å apart and the guest 11.8 Å from its images. The learned potential PET-MAD, which knows no charge, relaxed 16 starts, with the guest or its neighbours pushed off each site. r²SCAN relaxed every atom, from each ideal site, shaken and without symmetry. The plane waves faded out smoothly about a cutoff of 360 eV, with Gaussian smearing of 0.01 eV, and energies are taken to zero width. The k-mesh was 2×2×1, shifted off Γ. The DFT code's search for lower electronic states ran on each final structure, and included magnetic ones. HSE06 and PBEsol repeated the main sites as single points on r²SCAN's structures, at 300 and 300 eV. The structures were scaled by 0.995 for PBEsol, which brings the pure host to that functional's own volume. There is no spin–orbit coupling, and no vibration or temperature. Neighbours are listed out to 3.12 Å, or to 1.22 times the nearest one's distance if that is more.", "known_errors": "No segregation energy has been checked against a measurement. Wider or longer cells moved ten guests' energies by 0.003 eV (3%) on average, and at most by 0.019. A search with about three times the starts, and harder shakes, changed one of 32 cases drawn at random by over 0.01 eV: an interstitial H, by 0.08. None of those guests had a lone pair.", "segregation_energy_on_the_site_nearest_the_fault's_middle_eV": {"r2SCAN": -0.307, "HSE06": -0.289, "PBEsol": -0.25}, "agreement": "The methods agree on the sign. They span 0.057, or 20% of their mean size.", "sites": [{"height_ang": -1.02, "segregation_energy_eV": {"r2SCAN": -0.307, "HSE06": -0.289, "PBEsol": -0.25}, "r2SCAN": {"without_the_guest": {"neighbours_ang": "1 P at 2.552, 2 P at 2.594, 1 In at 2.752", "bader_charge_e": 0.67}, "neighbours_ang": "1 P at 2.627, 2 P at 2.664, 1 In at 2.760", "move_off_the_site_ang": 0.14, "bader_charge_e": 0.29, "gap_on_a_mesh_that_misses_the_band_edges_eV": 1.55}}, {"height_ang": -3.08, "segregation_energy_eV": {"r2SCAN": -0.046, "HSE06": -0.038, "PBEsol": -0.039}, "r2SCAN": {"without_the_guest": {"neighbours_ang": "2 P at 2.554, 1 P at 2.573, 1 P at 2.616", "bader_charge_e": 0.97}, "neighbours_ang": "2 P at 2.605, 1 P at 2.629, 1 P at 2.661", "move_off_the_site_ang": 0.01, "bader_charge_e": 0.56, "gap_on_a_mesh_that_misses_the_band_edges_eV": 1.45}}, {"height_ang": -5.27, "segregation_energy_eV": {"r2SCAN": 0.005}, "r2SCAN": {"without_the_guest": {"neighbours_ang": "1 P at 2.545, 1 P at 2.551, 2 P at 2.558", "bader_charge_e": 0.97}, "neighbours_ang": "2 P at 2.595, 2 P at 2.606", "move_off_the_site_ang": 0.01, "bader_charge_e": 0.55, "gap_on_a_mesh_that_misses_the_band_edges_eV": 1.53}}, {"height_ang": -7.27, "role": "the reference", "stands_at_eV": 0.0, "r2SCAN": {"without_the_guest": {"neighbours_ang": "3 P at 2.559, 1 P at 2.564", "bader_charge_e": 0.97}, "neighbours_ang": "2 P at 2.605, 2 P at 2.611", "move_off_the_site_ang": 0.01, "bader_charge_e": 0.56, "gap_on_a_mesh_that_misses_the_band_edges_eV": 1.52}}], "relaxation_volume_at_the_reference_from_the_cell's_pressure_r2SCAN_ang3": 3.3, "clean_fault_r2SCAN": {"energy_mJ_per_m2": 469, "expansion_along_the_normal_ang": 0.007, "volume_for_each_site_ang3": 25.77}, "perfect_crystal_r2SCAN": {"space_group": "F-43m (216)", "unstrained_cell_to_which_the_indices_refer": {"a_ang": 5.907, "b_ang": 5.907, "c_ang": 5.907, "alpha": 90.0, "beta": 90.0, "gamma": 90.0}, "bulk_modulus_at_fixed_shape_and_sites_GPa": 68, "unstrained_gap_eV": 1.03}, "structures_r2SCAN": {"about": "The atoms are those nearest the guest, in Å from it, with z along the fault's normal.", "cell_ang": [[0.0, 11.814, 0.0], [-12.53, 0.0, 0.0], [0.0, 0.0, 33.429]], "at_a_height_of_-1.02_ang": ["Tl 0.000 0.000 0.000", "P -0.001 -1.255 -2.307", "P 2.099 1.638 -0.089", "P -2.100 1.637 -0.089", "In -0.001 -1.863 2.036", "P 2.097 2.615 1.899", "P -2.100 2.615 1.899", "In 2.083 -2.707 -2.195", "In -2.086 -2.707 -2.195", "P -0.002 -0.421 4.123", "In 4.172 0.101 -0.122", "In -4.175 0.101 -0.122", "P 2.112 -3.324 1.898", "In -0.001 0.227 -4.367", "P -2.116 -3.324 1.898", "In 2.087 3.201 -2.177", "In -2.090 3.200 -2.176", "In -0.002 4.137 1.918", "In 2.099 1.036 3.979", "In -2.103 1.036 3.979"], "at_the_reference": ["Tl 0.000 0.000 0.000", "P -2.124 1.505 -0.090", "P 2.124 1.506 -0.090", "P 0.000 -1.508 2.131", "P 0.000 -1.500 -2.138", "In 2.096 -2.960 1.995", "In -2.097 -2.960 1.995", "In -2.094 2.968 1.994", "In 2.094 2.968 1.995", "In 4.183 0.000 -0.012", "In -4.183 0.000 -0.012", "In 0.000 0.006 -4.191", "In 0.000 0.022 4.193", "In -2.094 -2.960 -2.187", "In 2.093 -2.960 -2.187", "In 2.093 2.964 -2.189", "In -2.093 2.964 -2.189"]}, "run_times": ["r²SCAN relaxation of the perfect crystal, in the DFT code (2 atoms): 7 s on 8 vCPUs (AMD EPYC).", "a search of a boundary's structures on the learned potential PET-MAD (32 atoms): 33 s on 16 vCPUs (Intel Xeon).", "r²SCAN relaxation of a fault, with single points of it and of the perfect crystal, in the DFT code (32 atoms): 157 s on 16 vCPUs (AMD EPYC).", "a search of a guest's sites and forms on the learned potential PET-MAD (192 atoms): 56 s on 16 vCPUs (AMD EPYC).", "r²SCAN runs of the wide cell without a guest, in the DFT code, 2 runs (192 atoms): 14 to 101 s each on 16 vCPUs (AMD EPYC).", "r²SCAN relaxation and single point of a guest at one site, in the DFT code, 4 runs (192 atoms): 310 to 564 s each on 16 vCPUs (AMD EPYC, Intel Xeon).", "HSE06 single points on r²SCAN's structures, in the DFT code (192 atoms): 2,267 s on 32 vCPUs (AMD EPYC 9755).", "PBEsol search for the perfect crystal's volume, in the DFT code (2 atoms): 4 s on 8 vCPUs (AMD EPYC).", "PBEsol single points on r²SCAN's structures, in the DFT code, 3 runs (192 atoms): 136 to 238 s each on 16 vCPUs (Intel Xeon)."]}